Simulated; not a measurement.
{"formula": "Hf5Al11", "space_group": "P4mm", "property": "orbital make-up of the electronic states", "method": {"name": "r²SCAN, with Löwdin's projections of the states", "program": "our DFT code", "known_error": "In our tests on 61 crystals, our DFT code and VASP agreed within 0.05 eV on a centre and 1 point on a share nine times in ten, but another choice of orbitals often changes a share by 10 to 60% of itself, and typically moves a centre by 0.1 eV, or by 0.3 for an early metal's d and 0.7 for a metal's p."}, "notes": ["Our DFT code projects the states on free atoms' orbitals, made orthogonal by Löwdin's method, and our own script averages over energy, so counts and shares are approximate.", "A shell's centre is the mean energy of the middle 80% of its filled states, over all its element's atoms, and its marks are the means around their 10% and 90% points. Its count includes its share of the bonds, so a formally empty shell has one too.", "Energies are from the Fermi level, and states are counted down to −17 eV. A shell may have gaps between its marks, so its centre is a mean and needn't be a level. Weight in a distant band can pull a mark far out, and the centre too.", "Densities of states are of both spins, and are converged to about 5%, except beside narrow peaks and in dips. Those at the Fermi level are averaged over about 0.1 eV, so beside a steep edge they take in its tail.", "The rest of the states lies in shells that aren't named, such as most elements' outer s, or in no orbital, as between the atoms. Most metals' empty p shells aren't projected on, so their neighbours' counts and shares take in part of that weight.", "These states are calculated without spin–orbit coupling, which would split Hf 5d."], "structure": {"cell": {"a": 4.043, "c": 16.943}, "sites": [["Hf", "1a", 0, 0, 0], ["Hf", "1a", 0, 0, 0.2382], ["Hf", "1a", 0, 0, 0.481], ["Hf", "1b", 0.5, 0.5, 0.4976], ["Hf", "1b", 0.5, 0.5, 0.7386], ["Al", "1a", 0, 0, 0.7421], ["Al", "1b", 0.5, 0.5, 0.2408], ["Al", "1b", 0.5, 0.5, 0.9916], ["Al", "2c", 0.5, 0, 0.1176], ["Al", "2c", 0.5, 0, 0.3631], ["Al", "2c", 0.5, 0, 0.6167], ["Al", "2c", 0.5, 0, 0.8684]], "relaxed_in": "r²SCAN", "starting_structure": "a guess, made by putting other elements into another crystal's structure, and relaxing or resizing it with learned potentials"}, "values": {"filled_shells": {"Hf 5d": {"electrons_per_atom": 3.4, "centre_eV": -2.36, "lower_mark_eV": -5.6, "upper_mark_eV": -0.5}, "Al 3p": {"electrons_per_atom": 2.1, "centre_eV": -3.74, "lower_mark_eV": -7.8, "upper_mark_eV": -1.1}}, "states_at_the_fermi_level_per_eV_per_atom": 0.32, "mean_states_per_eV_per_atom_in_ranges_from_the_fermi_level": {"−1.5 to 0 eV": 0.43, "−0.3 to 0 eV": 0.34, "0 to 0.3 eV": 0.34, "0 to 1.5 eV": 0.41}, "shares_at_the_fermi_level_percent": {"Hf 5d": 58, "Al 3p": 29, "the rest": 13}, "states_at_the_fermi_level_per_eV_per_atom_of_its_element": {"Hf 5d": 0.59, "Al 3p": 0.13}}, "ground_state": {"method": "r²SCAN", "program": "our DFT code", "energy_above_hull_meV_per_atom": 73, "magnetic_order": "none"}, "notes_on_the_results": {"notes": ["Within 1.5 eV of the Fermi level the density of states, per eV and atom and averaged over about 0.1 eV, is highest (0.55) at −1.35 eV. Within 1.5 eV of the Fermi level it is lowest (0.31) at +0.35 eV."]}, "run_times": {"this_property": ["Our DFT code, r²SCAN single point with density of states (16 atoms, 243 k-points, 1,024-point k-mesh for the density of states): 1.9 min on 16 vCPUs (Intel Xeon)."]}}